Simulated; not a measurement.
{"formula": "SnTcF6", "space_group": "R-3", "property": "magnetic ordering temperature, exchange couplings and magnons", "method": {"name": "r²SCAN fit to collinear orders' energies, with a classical Monte Carlo", "program": "The DFT code and UppASD 6.0.2", "known_error": "On insulators in our tests, it came within a quarter of the measured ordering temperature for 8 of 17, and was mostly too high."}, "notes": ["The couplings are from the energies of collinear orders, with the relaxed crystal held. 14 runs were made, in cells of up to 32 atoms. The k-meshes have 24 to 49 points.", "The magnons are from linear spin-wave theory without anisotropy.", "The Curie–Weiss temperature is much rougher than an ordering temperature, and can have the wrong sign where couplings compete.", "A coupling's neighbours are the number of such pairs that an atom of its first site has, on average.", "With the same couplings, quantum spins S would have mean-field and Curie–Weiss temperatures (S + 1)/S times as large as these classical ones.", "The values leave out spin–orbit coupling.", "The remaining notes are on the crystal's structure and ground state.", "r²SCAN can choose the wrong magnetic order, or give one to a crystal that really has none."], "caution": "The crystal's structure or ground state is in some doubt; see the notes after the results.", "structure": {"cell": {"a": 5.382, "c": 15.474}, "sites": [["Sn", "3a", 0, 0, 0], ["Tc", "3b", 0, 0, 0.5], ["F", "18f", 0.0002, 0.2928, 0.4262]], "relaxed_in": "r²SCAN", "starting_structure": "a guess, made by putting other elements into another crystal's structure, and relaxing or resizing it with learned potentials"}, "values": {"neel_temperature_K": 3.3, "mean_field_temperature_K": 4.2, "curie_weiss_temperature_K": -7.3, "model_keeps_the_order": true, "magnon_bandwidth_meV": 0.99, "fastest_magnon_speed_km_per_s": 0.78, "slowest_magnon_speed_km_per_s": 0.38, "mean_spins_with_what_they_induce_μB": {"Tc": 3.0}, "chief_couplings": [{"pair": "Tc–Tc", "distance_Å": 5.38, "neighbours": 6, "spins": "parallel", "J_meV": -0.07}, {"pair": "Tc–Tc", "distance_Å": 6.02, "neighbours": 6, "spins": "opposed", "J_meV": -0.16}, {"pair": "Tc–Tc", "distance_Å": 8.08, "neighbours": 6, "spins": "opposed", "J_meV": -0.09}]}, "ground_state": {"method": "r²SCAN", "program": "dft", "energy_above_hull_meV_per_atom": 1, "magnetic_order": "antiferromagnetic"}, "notes_on_the_results": {"notes": ["They are fitted to E = −Σ J e·e over pairs of unit vectors, so a positive J favours parallel spins. There are 4 couplings, out to 9.3 Å, which take in those of longer bonds. Of the couplings, 1 is too small to tell from none, and taken as none. The fit misses the energies by 0.00 meV per spin, where those energies span 1.5 meV per spin.", "All of one atom's couplings add up to: Tc +1.09 meV. In such a sum each counts as positive where it favours this order. In the model, parallel spins lie 1.5 meV per spin above this order, with the structure held.", "In the model this order is stable against every small turn, so no spiral, canting or other order lies lower.", "The remaining notes are on the crystal's structure and ground state.", "Without a U, the gap in r²SCAN of a compound with moments on an open d shell can be several times too narrow."]}, "run_times": {"this_property": ["r²SCAN single point, 4 runs (16 atoms, spin-polarised): from 13 s (49 k-points) to 25 s (36 k-points) on 4 vCPUs (Intel Xeon), summing to 71 s.", "r²SCAN single point, 10 runs (spin-polarised): from 4 s (16 atoms, 48 k-points) to 22 s (32 atoms, 3×3×3 k-mesh) on 16 vCPUs, summing to 2.1 min.", "UppASD, classical Heisenberg Monte Carlo temperature scan with the model's ground state and spin waves (2 spins and 18 couplings per cell, supercells of some thousands of spins): 20 s on 16 vCPUs (AMD EPYC).", "Together these used 44 vCPU-minutes."]}}